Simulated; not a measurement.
{"title": "A radical breaks one of a surface atom's bonds (the etchant: H; the surface: Si₀.₅Ge₀.₅(100)-(2×1), with one Cl on each dimer atom; the site: 1; the bond: to *Ge (a back bond); the atom's end groups: Cl₂; the atom's bonds to the solid: 2; the atom that the radical attacks: the reacting one; the earlier steps: 1 × Cl₂)", "sort": "a radical breaks one of a surface atom's bonds", "series": [{"series": "A radical breaks one of a surface atom's bonds (the surface: Si₀.₅Ge₀.₅(100)-(2×1), with one Cl on each dimer atom; the site: 1; the bond: to *Ge (a back bond); the atom's end groups: Cl₂; the atom's bonds to the solid: 2; the atom that the radical attacks: the reacting one; the earlier steps: 1 × Cl₂)", "what_changes": "the etchant", "here": "H"}, {"series": "A radical breaks one of a surface atom's bonds (the etchant: H; the surface: Si₀.₅Ge₀.₅(100)-(2×1), with one Cl on each dimer atom; the site: 1; the atom's end groups: Cl₂; the atom's bonds to the solid: 2; the atom that the radical attacks: the reacting one; the earlier steps: 1 × Cl₂; the kind of bond: one to the solid)", "what_changes": "the bond", "here": "to *Ge (a back bond)"}, {"series": "A radical breaks one of a surface atom's bonds (the etchant: H; the atom's end groups: Cl₂; the atom's bonds to the solid: 2; the atom that the radical attacks: the reacting one; the earlier steps: 1 × Cl₂; the kind of bond: one to the solid)", "what_changes": "the surface and its site, and where an atom has unlike bonds the one that breaks", "here": "Si₀.₅Ge₀.₅(100)-(2×1), with one Cl on each dimer atom; site 1; (*Ge)(*Si)SiCl₂; bond to *Ge (a back bond)"}, {"series": "A radical breaks one of a surface atom's bonds (the etchant: H; the surface: Si₀.₅Ge₀.₅(100)-(2×1), with one Cl on each dimer atom; the site: 1; the atom's end groups at first: Cl; the atom that the radical attacks: the reacting one; the kind of bond: one to the solid; the earlier steps' gas: Cl₂)", "what_changes": "the number of earlier steps on that atom, and where an atom has unlike bonds the one that breaks", "here": "1, (*Ge)(*Si)SiCl₂, bond to *Ge (a back bond)"}, {"series": "A radical breaks one of a surface atom's bonds (the etchant: H; the surface: Si₀.₅Ge₀.₅(100)-(2×1), with one X on each dimer atom; the site: atom 49, (*Ge)(*Si)SiX₂; the bond: to *Ge (a back bond); the atom's end groups: X₂; the atom's bonds to the solid: 2; the atom that the radical attacks: the reacting one; the earlier steps: 1 × X₂)", "what_changes": "the halogen X", "here": "Cl"}], "method": "The structures were to be converged with r²SCAN+rVV10 on a slab, in the DFT code, after any search for them with a learned potential.", "no_result": "The search with the potential found no path. Nor did the potential find a product that holds together.", "run_times": ["search for the lowest product with the learned potential PET-MAD and D3(BJ), 3 runs (82 to 83 atoms): 141 to 225 s each on 16 vCPUs (AMD EPYC).", "r²SCAN+rVV10 relaxation, with the learned potential PET-MAD choosing the steps, 7 runs (80 to 83 atoms): 36 to 250 s each on 16 vCPUs (AMD EPYC).", "r²SCAN+rVV10 single point, with a search for lower electronic states, 7 runs (80 to 83 atoms): 71 to 351 s each on 16 vCPUs (AMD EPYC, Intel Xeon).", "r²SCAN+rVV10 relaxation of a molecule in the DFT code, with the learned potential PET-MAD choosing the steps, 2 runs (1 to 2 atoms): 10 to 36 s each on 8 vCPUs (AMD EPYC).", "r²SCAN+rVV10 single point of a molecule in the DFT code, with a search for lower electronic states, 2 runs (1 to 2 atoms): 13 to 39 s each on 8 vCPUs (AMD EPYC).", "relaxations with the learned potential PET-MAD and D3(BJ) (82 atoms): 105 s on 8 vCPUs (AMD EPYC).", "search for the step's paths with the learned potential PET-MAD and D3(BJ), 2 runs (83 atoms): 655 to 2,992 s each on 16 vCPUs (AMD EPYC).", "starts for a second search with the learned potential PET-MAD and D3(BJ), 2 runs (83 atoms): 145 to 152 s each on 8 vCPUs (AMD EPYC).", "searches for saddles and their ends with a learned potential, and not DFT, 2 runs (83 atoms): 92 to 105 s each on one shared H100.", "rev-vdW-DF2 single point of a molecule in the DFT code, with a search for lower electronic states (1 atoms): 11 s on 8 vCPUs (AMD EPYC).", "RPBE single point of a molecule in the DFT code, with a search for lower electronic states (1 atoms): 8 s on 8 vCPUs (AMD EPYC).", "HSE06-D3(BJ) single point of a molecule in the DFT code, with a search for lower electronic states (1 atoms): 8 s on 8 vCPUs (AMD EPYC).", "rev-vdW-DF2 single point, with a search for lower electronic states, 2 runs (82 to 83 atoms): 60 to 82 s each on 16 vCPUs (AMD EPYC).", "RPBE single point, with a search for lower electronic states, 2 runs (82 to 83 atoms): 40 to 95 s each on 16 vCPUs (AMD EPYC).", "HSE06-D3(BJ) single point, with a search for lower electronic states, 2 runs (82 to 83 atoms): 18 to 27 s each on one H200.", "r²SCAN+rVV10 force constants by finite differences in the DFT code, 2 runs (82 to 83 atoms): 409 to 794 s each on 16 vCPUs (AMD EPYC, Intel Xeon).", "r²SCAN+rVV10 force constants by finite differences in the DFT code (1 atoms): 29 s on 8 vCPUs (AMD EPYC).", "search for open lines to the bond with the learned potential PET-MAD and D3(BJ) (83 atoms): 582 s on 16 vCPUs (AMD EPYC).", "r²SCAN+rVV10 search for a direct attack in the DFT code, with the learned potential PET-MAD choosing the steps, 5 runs (83 atoms): 881 to 5,021 s each on 16 vCPUs (AMD EPYC, Intel Xeon)."]}